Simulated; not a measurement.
{"formula": "RbCe2(PO4)3", "space_group": "R-3c", "property": "orbital make-up of the electronic states", "method": {"name": "r²SCAN, with Löwdin's projections of the states", "program": "our DFT code", "known_error": "In our tests on 61 crystals, our DFT code and VASP agreed within 0.05 eV on a centre and 1 point on a share nine times in ten, but another choice of orbitals often changes a share by 10 to 60% of itself, and typically moves a centre by 0.1 eV, or by 0.3 for an early metal's d and 0.7 for a metal's p."}, "notes": ["Our DFT code projects the states on free atoms' orbitals, made orthogonal by Löwdin's method, and our own script averages over energy, so counts and shares are approximate.", "A shell's centre is the mean energy of the middle 80% of its filled states, over all its element's atoms, and its marks are the means around their 10% and 90% points. Its count includes its share of the bonds, so a formally empty shell has one too.", "What a shell has below the lowest energy that is counted, as in the 2s bands of N, O and F, is left out, so its count can be short.", "Energies are from the valence-band top, and states are counted down to −12 eV, or −17 for Rb 4p. A shell may have gaps between its marks, so its centre is a mean and needn't be a level. Weight in a distant band can pull a mark far out, and the centre too.", "The shares of the highest filled and the lowest empty state are means over any states that are degenerate with them. Those within 0.3 eV can differ, since a flatter band nearby can outweigh that state.", "The rest of the states lies in shells that aren't named, such as most elements' outer s, or in no orbital, as between the atoms. Most metals' empty p shells aren't projected on, so their neighbours' counts and shares take in part of that weight.", "The d shell of Ce is wide enough to take in part of the neighbours' states, so its weight in the filled states can be too high.", "These states are calculated without spin–orbit coupling, which would split Ce 4f and Rb 4p.", "The remaining notes are on the crystal's structure and ground state.", "The gap in r²SCAN is typically 20 to 30% too narrow, by our tests."], "structure": {"cell": {"a": 9.116, "c": 25.547}, "sites": [["Rb", "6b", 0, 0, 0], ["Ce", "12c", 0, 0, 0.1517], ["P", "18e", 0.2916, 0, 0.25], ["O", "36f", 0.0217, 0.2011, 0.9043], ["O", "36f", 0.0427, 0.2175, 0.2021]], "relaxed_in": "r²SCAN", "starting_structure": "a guess, made by putting other elements into another crystal's structure, and relaxing or resizing it with learned potentials"}, "values": {"filled_shells": {"Rb 4p": {"electrons_per_atom": 6.0, "centre_eV": -8.37, "lower_mark_eV": -8.4, "upper_mark_eV": -8.2}, "Ce 5d": {"electrons_per_atom": 1.4, "centre_eV": -3.56, "lower_mark_eV": -6.9, "upper_mark_eV": -0.9}, "Ce 4f": {"electrons_per_atom": 0.8, "centre_eV": -1.64, "lower_mark_eV": -4.5, "upper_mark_eV": -0.4}, "P 3p": {"electrons_per_atom": 1.0, "centre_eV": -4.62, "lower_mark_eV": -5.4, "upper_mark_eV": -2.8}, "O 2p": {"electrons_per_atom": 4.9, "centre_eV": -2.35, "lower_mark_eV": -5.5, "upper_mark_eV": -0.4}}, "shares_within_0.3_eV_of_the_valence_band_top_percent": {"O 2p": 95, "Ce 4f": 3, "Ce 5d": 1, "the rest": 1}, "shares_within_0.3_eV_of_the_conduction_band_bottom_percent": {"Ce 4f": 96, "O 2p": 3}, "shares_of_the_highest_filled_state_percent": {"O 2p": 97, "Ce 4f": 2, "the rest": 1}, "shares_of_the_lowest_empty_state_percent": {"Ce 4f": 100}}, "ground_state": {"method": "r²SCAN", "program": "our DFT code", "energy_above_hull_meV_per_atom": 0, "magnetic_order": "none"}, "notes_on_the_results": {"notes": ["The highest energy at which Rb 4p holds most of the states is −8.33 eV, and the next band begins 0.50 eV above that."]}, "run_times": {"this_property": ["Our DFT code, r²SCAN single point with density of states (36 atoms, 4×4×4 k-mesh, 8×8×8 k-mesh for the density of states): 2.5 min on 16 vCPUs (Intel Xeon)."]}}